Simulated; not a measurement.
{"film": "amorphous In–Al oxide (In:Al = 2:1)", "defect": "one H in an oxygen vacancy", "series": "Single H atoms in oxygen vacancies in amorphous In–Al oxide (In:Al = 2:1), from site to site", "method": "Plane-wave PAW DFT in our DFT code, at the one k-point (¼, ¼, ¼) and at the film's own fixed lattice. r²SCAN found the structures, with the middle of a smooth cutoff at 330 eV in the searches and then at 540 eV. HSE06, DD-PBE0 and HISS are single points at those structures, at 510 eV. DD-PBE0 has 1/ε∞ = 0.284 of exact exchange, by the film's calculated ε∞, and HISS is a double range-separated hybrid. An even number of electrons was relaxed without spin, and then tested for a lower magnetic state in r²SCAN, but in the hybrids only at saddles with a narrow gap. \"HSE06, relaxed\" is no single point, but has each structure converged again in HSE06. At each charge DFT relaxed starting structures about the site, and for a full shell that stayed there a learned potential proposed more. The lowest form at the site was taken, which needn't be the lowest in the cell. Where hops were searched, it then settled, step by step, into any lower minimum that it reaches with its electrons kept, either over less than 0.2 eV or, if that minimum is no hop away, by a way no higher than its lowest hop. Values are for the settled form unless they say otherwise. Only forms with the H on metal were searched, and a hydroxyl beside trapped electrons may lie lower, as one did by 1.1 eV in r²SCAN in a cell of amorphous SnO₂. Further electrons count as the defect's if a metal within 4.2 Å of the H has a good share of them, so their trap may be a new bond beside it. Some starts at −1 moved metals, an O or the H by 1 to 3 Å to make room for one, and how fast such a form arises is unknown. The learned potential followed up only the first round of those starts, and only where that gave a new or lower form. A hop moves an O or H by over 1.5 Å to another site, or changes what an H is bonded to. It keeps any trapped electrons at every minimum and saddle on its way, and in r²SCAN has a barrier back of at least 0.15 eV. Its barrier is r²SCAN's highest saddle over the start, with no zero-point energy or correction for images. Where it has several, those within 0.1 eV of that one were tested too, and some lower ones, as where its prefactor is large. Its rate adds the waiting time over any of them that lengthens the wait by a quarter or more in some method. An untested one may still be the slowest. A rate is along that one way, and counts no time in any minimum but the start. A hop's end may fall further. A single hop may be undone, so these aren't the activation energies of diffusion. Climbing-image nudged elastic bands (NEBs) ran towards the likeliest neighbouring minima. A saddle was sought at each hump, and any that converged was relaxed down both sides, until saddles, or NEBs with no hump, joined the two ends, or a few rounds had run. The lowest hops found are given, with each sort of end in turn. Rates are from harmonic transition-state theory with quantum modes and no thermal expansion, times Skodje and Truhlar's tunnelling factor for a parabolic barrier. A prefactor is one saddle's rate divided by exp(−barrier/kT), so it includes the zero-point energy, which the barrier leaves out. Every method's rate has r²SCAN's prefactor, in which any other mode within 15 cm⁻¹ of zero counts as 15. The modes are the whole cell's, at the lower cutoff. Structures and charges are r²SCAN's. A metal counts as bonded to O and to H within 2.65 and 2.45 Å for In and 2.35 and 2.2 Å for Al. A bond to O is broken or made if it passes that by 0.15 Å on both sides. Coordinates are in Å from the O, the vacant site, the H or the middle of two H.", "film's_making": "The film is modelled by 6 cubic and periodic cells of 150 atoms, with no surface and no hydrogen of their own. They're fully oxidised (In at +3, Al at +3), so no cation dopes them, and they have no carriers. A learned potential cooled each from a melt, at 30 K/ps from 1,900 to 700 K, at no pressure. Its cations began mixed at random, and cells so small can't show whether they would separate. r²SCAN relaxed the cells to zero pressure, though a cube keeps a shear stress, mostly of 1 to 2 GPa, and aged them: it put a vacancy (neutral, and +2) or a proton at each O, or a hydride beside each metal atom, relaxed, undid that and relaxed again, and kept forms that were over 0.04 eV lower with no O–O or metal–metal bond. A wider search can still find lower ones. A sputtered or ALD film isn't made so, and its structure may differ.", "known_errors": "A random sample of defects was repeated, across some tens of amorphous oxides of In or Sn with various other cations. At the same structures, 55 r²SCAN barriers differed in VASP by 0.04 eV (root mean square; 5% of their mean). Against the RPA at the same structures, 227 barriers differed by 14% of their mean in r²SCAN, 8% in HSE06, 7% in DD-PBE0 and 18% in HISS (root mean squares). On average r²SCAN's were 7% lower, and HISS's 7% higher. The following tests are of the same methods in amorphous In–Ga–Zn oxides, and not in this film. At 34 sites r²SCAN's search was repeated with twice the effort and another seed. Of their 50 lowest barriers, 37 stayed within 0.05 eV. The rest moved by a median of 24%, and three several-fold, mostly as the defect began in another form. At the full cutoff and with opposite finite differences, 12 hops' r²SCAN prefactors moved by 0.08 of a decade (root mean square; 20%), but the harmonic approximation itself wasn't tested. Converged again in cells eight times as large, in r²SCAN at the lower cutoff, 61 barriers moved by 0.10 eV (root mean square; 12% of their mean), and most where the defect rearranges the film widely. Nine more had saddles whose filled level lay over r²SCAN's conduction edge or within 0.3 eV of it, and at least four of those ionised. Even with their electrons kept at the defect, the nine fell by 25% on average (17% in HSE06 at those structures), and two by over 75%.", "lab_check": "Nothing that this method gives for defects in this film has been checked against measurements. Against six measured amorphous oxides with Sn or Mg, HSE06's gaps were on average 31% too narrow, and HISS's and DD-PBE0's 12 and 15% off (root mean squares). What follows is of the same method in oxides of In, Ga and Zn alone. We found no measured barrier or rate that is known to be this defect's, so these values are unchecked. Models of films' anneals and transistors' drift that were built on like calculations have missed their tests against measurements.", "cell": {"atoms": "In40 Al20 O90", "side_Å": 12.32, "film's_density_g/cm³": 5.73}, "site": "cell 4, site 117 (In3Al), an O that was chosen at random, apart from its cell's others", "charges": [{"charge": "+1", "start": {"vacant_O_site_in_the_perfect_film": {"its_metals_(and_how_many_O_each_has)": "Al at 1.90 Å (5 O), In at 2.17 Å (6 O), In at 2.18 Å (6 O), In at 2.21 Å (5 O)", "Bader_charge_e": -1.4, "electron's_potential_energy_over_the_mean_at_O_eV": 0.18}, "hydrogen_is": "H on metal", "hydrogen": [{"nearest_O_Å": 2.535, "its_metals": "Al at 1.88 Å (4 O), In at 1.91 Å (5 O)", "Bader_charge_e": -0.59}]}, "search": "36 relaxations at neighbouring places, 19 NEBs and 25 saddles", "ionising": "It can give electrons to the conduction band, as it becomes a hydroxyl. In r²SCAN the lowest such way found has its top 1.06 eV over the start. That is only an upper bound, and has no rate, since the band lies well over its true edge at this k-point. That way is lower than any hop that was found at this charge, so in r²SCAN it would probably ionise first.", "hops": [{"hop": "H moves among the metals", "saddles_on_the_way": 1, "H_moves_Å": [3.89], "film's_change": {"furthest_move": "O by 0.72 Å", "move_over_0.5_Å": "2 O and 1 In", "bonds_broken": "2 In–O", "bonds_made": "2 In–O"}, "saddle": {"its_unstable_mode_moves_most": "H", "hydrogen": [{"nearest_O_Å": 2.082, "its_metals": "In at 1.71 Å (4 O)", "Bader_charge_e": -0.32}], "atoms_within_3.5_Å_of_the_moving_H_xyz": "H 0.00 0.00 0.00; In -0.95 0.46 -1.34; O 1.09 -1.75 0.31; O -2.38 0.65 0.56; In -1.74 -1.12 1.55; O -0.14 -0.20 2.59; Al 1.73 -1.49 -1.33; O 0.47 -0.88 -2.47; In 1.83 -0.69 1.96; O -0.19 2.45 -1.49; O 0.00 2.41 1.63; Al 0.26 -3.28 -0.16; O -1.00 -2.95 -1.44; In -2.03 2.65 0.92", "imaginary_wavenumber_cm⁻¹": 248}, "end": {"hydrogen_is": "H on metal", "hydrogen": [{"nearest_O_Å": 2.291, "its_metals": "In at 1.79 Å (4 O), In at 2.06 Å (5 O)", "Bader_charge_e": -0.4}]}, "end_over_the_start_eV": {"r²SCAN": 0.54, "HSE06": 0.55, "DD-PBE0": 0.56, "HISS": 0.59, "HSE06, relaxed": 0.55}, "barrier_eV": {"r²SCAN": 1.1, "HSE06": 1.08, "DD-PBE0": 1.09, "HISS": 1.13, "HSE06, relaxed": 1.07}, "barrier's_range_across_methods": {"eV": 0.06, "percent_of_their_mean": 5}, "zero-point_change_eV": 0.01, "rates": {"100 °C": {"prefactor_THz": 10.0, "log10_of_the_rate_per_second": {"r²SCAN": -1.9, "HSE06": -1.6, "DD-PBE0": -1.7, "HISS": -2.3, "HSE06, relaxed": -1.5}, "range_in_decades": 0.8, "H's_rate_over_D's": 1.2}, "250 °C": {"prefactor_THz": 13.0, "log10_of_the_rate_per_second": {"r²SCAN": 2.5, "HSE06": 2.7, "DD-PBE0": 2.6, "HISS": 2.2, "HSE06, relaxed": 2.7}, "range_in_decades": 0.5, "H's_rate_over_D's": 1.2}, "400 °C": {"prefactor_THz": 14.0, "log10_of_the_rate_per_second": {"r²SCAN": 4.9, "HSE06": 5.0, "DD-PBE0": 5.0, "HISS": 4.7, "HSE06, relaxed": 5.1}, "range_in_decades": 0.4, "H's_rate_over_D's": 1.2}}}, {"hop": "H moves among the metals", "saddles_on_the_way": 1, "H_moves_Å": [3.18], "film's_change": {"furthest_move": "O by 0.80 Å", "move_over_0.5_Å": "1 O and 1 In", "bonds_made": "1 In–O and 1 Al–O"}, "saddle": {"its_unstable_mode_moves_most": "H", "hydrogen": [{"nearest_O_Å": 2.351, "its_metals": "In at 2.04 Å (5 O), In at 2.14 Å (5 O)", "Bader_charge_e": -0.44}], "atoms_within_3.5_Å_of_the_moving_H_xyz": "H 0.00 0.00 0.00; In 1.99 -0.44 -0.04; In -0.58 0.68 -1.94; O 1.48 0.93 -1.57; O 0.79 -2.29 0.15; O -0.74 2.46 -0.26; O -2.36 0.43 1.32; In 1.47 2.66 0.03; Al -1.92 2.11 1.06; O -0.35 -0.92 2.98; O -2.62 0.34 -1.75; In -0.65 -2.71 1.79; O 1.59 1.98 2.15; Al -0.31 -3.19 -1.24", "imaginary_wavenumber_cm⁻¹": 424}, "end": {"hydrogen_is": "H on metal", "hydrogen": [{"nearest_O_Å": 2.347, "its_metals": "In at 1.84 Å (5 O), In at 2.42 Å (5 O)", "Bader_charge_e": -0.46}]}, "end_over_the_start_eV": {"r²SCAN": 0.44, "HSE06": 0.51, "DD-PBE0": 0.53, "HISS": 0.62, "HSE06, relaxed": 0.52}, "barrier_eV": {"r²SCAN": 1.12, "HSE06": 1.22, "DD-PBE0": 1.26, "HISS": 1.43, "HSE06, relaxed": 1.23}, "barrier's_range_across_methods": {"eV": 0.31, "percent_of_their_mean": 25}, "zero-point_change_eV": -0.1, "rates": {"100 °C": {"prefactor_THz": 110.0, "log10_of_the_rate_per_second": {"r²SCAN": -1.1, "HSE06": -2.4, "DD-PBE0": -3.0, "HISS": -5.3, "HSE06, relaxed": -2.6}, "range_in_decades": 4.2, "H's_rate_over_D's": 1.8}, "250 °C": {"prefactor_THz": 68.0, "log10_of_the_rate_per_second": {"r²SCAN": 3.1, "HSE06": 2.1, "DD-PBE0": 1.7, "HISS": 0.0, "HSE06, relaxed": 2.0}, "range_in_decades": 3.0, "H's_rate_over_D's": 1.5}, "400 °C": {"prefactor_THz": 55.0, "log10_of_the_rate_per_second": {"r²SCAN": 5.4, "HSE06": 4.6, "DD-PBE0": 4.3, "HISS": 3.0, "HSE06, relaxed": 4.5}, "range_in_decades": 2.3, "H's_rate_over_D's": 1.5}}}, {"hop": "H moves among the metals", "saddles_on_the_way": 2, "H_moves_Å": [3.63], "film's_change": {"furthest_move": "O by 1.19 Å", "move_over_0.5_Å": "3 O", "bonds_broken": "2 In–O", "bonds_made": "2 In–O"}, "saddle": {"its_unstable_mode_moves_most": "H", "hydrogen": [{"nearest_O_Å": 2.324, "its_metals": "In at 1.74 Å (4 O), In at 2.09 Å (5 O)", "Bader_charge_e": -0.38}], "atoms_within_3.5_Å_of_the_moving_H_xyz": "H 0.00 0.00 0.00; In -1.31 -0.39 1.06; In 1.22 -0.96 -1.40; O 0.66 -2.22 0.17; O 2.21 0.74 -0.58; O -0.55 1.84 1.55; O -1.37 1.32 -1.64; In 1.47 1.90 1.02; O -2.11 -1.98 -0.39; O -2.97 0.74 0.33; Al 1.59 -2.24 1.65; In -1.87 2.63 0.05; Al -0.71 -3.15 -0.41; O 0.79 -0.13 -3.29; In -2.94 -0.05 -1.78; O -0.09 -2.58 -2.32", "imaginary_wavenumber_cm⁻¹": 148}, "end": {"hydrogen_is": "H on metal", "hydrogen": [{"nearest_O_Å": 2.401, "its_metals": "In at 1.95 Å (5 O), In at 2.04 Å (5 O)", "Bader_charge_e": -0.49}]}, "end_over_the_start_eV": {"r²SCAN": 0.92, "HSE06": 0.94, "DD-PBE0": 0.95, "HISS": 0.98, "HSE06, relaxed": 0.95}, "barrier_eV": {"r²SCAN": 1.26, "HSE06": 1.29, "DD-PBE0": 1.3, "HISS": 1.33, "HSE06, relaxed": 1.3}, "barrier's_range_across_methods": {"eV": 0.07, "percent_of_their_mean": 5}, "zero-point_change_eV": 0.0, "rates": {"100 °C": {"prefactor_THz": 23.0, "log10_of_the_rate_per_second": {"r²SCAN": -3.7, "HSE06": -4.1, "DD-PBE0": -4.2, "HISS": -4.7, "HSE06, relaxed": -4.2}, "range_in_decades": 0.9, "H's_rate_over_D's": 1.0}, "250 °C": {"prefactor_THz": 29.0, "log10_of_the_rate_per_second": {"r²SCAN": 1.3, "HSE06": 1.0, "DD-PBE0": 0.9, "HISS": 0.6, "HSE06, relaxed": 0.9}, "range_in_decades": 0.7, "H's_rate_over_D's": 1.1}, "400 °C": {"prefactor_THz": 32.0, "log10_of_the_rate_per_second": {"r²SCAN": 4.0, "HSE06": 3.8, "DD-PBE0": 3.8, "HISS": 3.5, "HSE06, relaxed": 3.8}, "range_in_decades": 0.5, "H's_rate_over_D's": 1.1}}}]}], "note_on_the_runs": "A run of rough relaxations has up to four, with the time of all and the steps of the longest.", "run_times": ["rough r²SCAN relaxations of a search, in our DFT code, 9 runs (150 atoms): 444 to 699 s each on 4 vCPUs (AMD EPYC).", "rough r²SCAN bands, with their saddles and descents, in our DFT code, 19 runs (150 atoms): 295 to 3,143 s each on 4 vCPUs (AMD EPYC, Intel Xeon).", "r²SCAN saddle search and single point, in our DFT code, 4 runs (150 atoms): 179 to 405 s each on 8 vCPUs (AMD EPYC, Intel Xeon).", "single points in HSE06, DD-PBE0, HISS, with the search for lower states, in our DFT code, 6 runs (150 atoms): 34 to 91 s each on one H100.", "HSE06 saddle search and single point, in our DFT code, 3 runs (150 atoms): 30 to 37 s each on one H100.", "r²SCAN relaxation and single point, in our DFT code, 3 runs (150 atoms): 134 to 150 s each on 8 vCPUs (AMD EPYC).", "HSE06 relaxation and single point, in our DFT code, 3 runs (150 atoms): 19 to 43 s each on one H100.", "the whole cell's rough r²SCAN force constants, by finite differences, in our DFT code, 4 runs (150 atoms): 141 to 277 s each on one H100."]}